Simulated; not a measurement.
{"formula": "Fr4PoSe", "space_group": "P4/mmm", "property": "band gap", "method": {"name": "HSE06, without phonons or spin–orbit coupling, but for the values that name the coupling", "program": "dft", "known_error": "We have no test against measurement on compounds of Po or At, and in our tests on 56 of Tl, Pb or Bi, HSE06 without spin–orbit coupling missed the measured gap by 0.5 eV on average, and was usually too wide."}, "notes": ["The change that spin–orbit coupling makes to the gap is from HSE06 made self-consistent with it.", "In our tests on 16 gaps under 4 eV, HSE06 with the coupling was 0.2 eV narrower than measured on average, and it can be 1 eV narrower in an ionic crystal.", "The remaining notes are on the crystal's structure and ground state.", "Nearly all the compounds of Fr and Po from which the hull is built are copies of like elements' compounds, so a missing competing phase is likelier than usual."], "values": {"band_gap_eV": 1.82, "gap_type": "direct", "valence_top_at": "Γ", "conduction_bottom_at": "Γ", "least_direct_gap_eV": 1.82, "band_gap_with_spin_orbit_eV": 1.41, "least_direct_gap_with_spin_orbit_eV": 1.41}, "structure": {"cell": {"a": 6.203, "c": 8.954}, "sites": [["Fr", "4i", 0, 0.5, 0.2672], ["Po", "1a", 0, 0, 0], ["Se", "1d", 0.5, 0.5, 0.5]], "relaxed_in": "r²SCAN+rVV10", "starting_structure": "a guess, made by putting other elements into another crystal's structure, with its cell estimated from like compounds, by learned potentials and a fit to DFT's volumes"}, "ground_state": {"method": "r²SCAN+rVV10", "program": "dft", "energy_above_hull_meV_per_atom": 34, "band_gap_eV": 1.35, "band_gap_with_spin_orbit_eV": 1.03, "magnetic_order": "none"}, "run_times": {"this_property": ["HSE06 single point with band energies (6 atoms, 75 k-points, bands at 7 k-points): 36 s on 32 vCPUs (Intel Xeon).", "HSE06 single point with band energies (6 atoms, 18 k-points, bands at 1 k-point): 14 s on 16 vCPUs (Intel Xeon).", "HSE06+SOC single point with band energies (6 atoms, 18 k-points, bands at 1 k-point): 11 min on 32 vCPUs (Intel Xeon).", "Together these used 6.4 vCPU-hours."]}}